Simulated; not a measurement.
{"series": "On metals with an adatom, a metal atom takes 2 Cl and then 2 PMe₃", "what_changes": "the surface", "about": "These values are gathered from the members' own records, and the series may have further members that aren't given here. A pair of members is compared in the methods that have both. The methods disagree on it if two put it in opposite orders, each by more than any stated margin, and it's otherwise too close to tell if one is within that margin. Signs are counted likewise. A percentage is null where the mean size is within the margin. Agreement between methods doesn't show that they're right.", "quantities": [{"quantity": "the energy to take up the last ligand, in eV", "methods_and_checks": ["A model of a step in thermal atomic layer etching. Materials and reagents are varied systematically, so this pair needn't be a known or workable etch. Each value is the energy of its equation's right side less the left, so a large positive one is a very unfavourable step. What isn't in square brackets is a gas. Each gas is the one written molecule, though some would condense or form dimers, as those of Al and Ga do strongly. Plane-wave PAW DFT, with no zero-point terms. Learned potentials proposed the structures, r²SCAN+rVV10 converged them, and any other method is a single point on those. RPBE has no dispersion term, so can put a state that dispersion binds, as it does a large adsorbed molecule, far too high. This sort of step hasn't been checked against measurements on surfaces."], "members": [{"member": "Co(0001) with an adatom", "note": "[Co with 2 Cl and 1 PMe₃] + PMe₃ → [Co with 2 Cl and 2 PMe₃]. With 2 Cl and 2 PMe₃, a ligand is mainly bonded to a terrace atom. PMe₃ is trimethylphosphine. By a learned potential, the surface with 2 Cl and 1 PMe₃ on its Co atom is metastable by about 2.5 eV. Its own record lists a doubt.", "r²SCAN+rVV10": -1.25, "rev-vdW-DF2": -1.14, "RPBE": 0.13}, {"member": "Cu(111) with an adatom", "note": "[Cu with 2 Cl and 1 PMe₃] + PMe₃ → [Cu with 2 Cl and 2 PMe₃]. With 2 Cl and 1 PMe₃, a ligand is mainly bonded to a terrace atom. PMe₃ is trimethylphosphine. By a learned potential, the surface with 2 Cl and 2 PMe₃ on its Cu atom is metastable by about 1.3 eV. Its own record lists a doubt.", "r²SCAN+rVV10": -0.8, "rev-vdW-DF2": -0.69, "RPBE": -0.06}, {"member": "Fe(110) with an adatom", "note": "One of its states wasn't found as a sound minimum, though it may have one."}, {"member": "Ir(111) with an adatom", "note": "[Ir with 2 Cl and 1 PMe₃] + PMe₃ → [Ir with 2 Cl and 2 PMe₃]. PMe₃ is trimethylphosphine. By a learned potential, the surface with 2 Cl and 1 PMe₃ on its Ir atom is metastable by about 0.7 eV.", "r²SCAN+rVV10": -2.33, "rev-vdW-DF2": -2.03, "RPBE": -0.87}, {"member": "Ni(111) with an adatom", "note": "One of its states wasn't found as a sound minimum, though it may have one."}, {"member": "Rh(111) with an adatom", "note": "[Rh with 2 Cl and 1 PMe₃] + PMe₃ → [Rh with 2 Cl and 2 PMe₃]. PMe₃ is trimethylphosphine. By a learned potential, the surface with 2 Cl and 1 PMe₃ on its Rh atom is metastable by about 0.6 eV. Its own record lists a doubt.", "r²SCAN+rVV10": -1.86, "rev-vdW-DF2": -1.73, "RPBE": -0.53}, {"member": "Ru(0001) with an adatom", "note": "[Ru with 2 Cl and 1 PMe₃] + PMe₃ → [Ru with 2 Cl and 2 PMe₃]. PMe₃ is trimethylphosphine. By a learned potential, the surface with 2 Cl and 1 PMe₃ on its Ru atom is metastable by about 0.8 eV. Its own record lists a doubt.", "r²SCAN+rVV10": -2.01, "rev-vdW-DF2": -1.72, "RPBE": -0.52}], "agreement": {"margin": 0.03, "rev-vdW-DF2 against r²SCAN+rVV10": {"on_each_member's_sign": {"agree": 5, "disagree": 0}, "on_each_pair's_order": {"agree": 9, "disagree": 0, "too_close_to_tell": 1}, "mean_difference": 0.188, "mean_absolute_difference_as_percent_of_the_mean_size": 11.4, "mean_absolute_difference_in_changes_between_members_as_percent_of_their_mean_size": 14.7}, "RPBE against r²SCAN+rVV10": {"on_each_member's_sign": {"agree": 4, "disagree": 1}, "on_each_pair's_order": {"agree": 8, "disagree": 1, "too_close_to_tell": 1}, "mean_difference": 1.28, "mean_absolute_difference_as_percent_of_the_mean_size": 77.6, "mean_absolute_difference_in_changes_between_members_as_percent_of_their_mean_size": 42.7}}}, {"quantity": "the energy for the atom to leave with its ligands, in eV", "methods_and_checks": ["A model of a step in thermal atomic layer etching. Materials and reagents are varied systematically, so this pair needn't be a known or workable etch. Each value is the energy of its equation's right side less the left, so a large positive one is a very unfavourable step. What isn't in square brackets is a gas. Each gas is the one written molecule, though some would condense or form dimers, as those of Al and Ga do strongly. Plane-wave PAW DFT, with no zero-point terms. Learned potentials proposed the structures, r²SCAN+rVV10 converged them, and any other method is a single point on those. RPBE has no dispersion term, so can put a state that dispersion binds, as it does a large adsorbed molecule, far too high. This sort of step hasn't been checked against measurements on surfaces."], "members": [{"member": "Co(0001) with an adatom", "note": "[Co with 2 Cl and 2 PMe₃] → [flat surface] + CoCl₂(PMe₃)₂. With 2 Cl and 2 PMe₃, a ligand is mainly bonded to a terrace atom. In r²SCAN+rVV10 another spin of CoCl₂(PMe₃)₂ lies within 0.3 eV, which the other methods didn't calculate and may prefer. By a learned potential, the surface with 2 Cl and 2 PMe₃ on its Co atom is metastable by about 2.0 eV. Its own record lists a doubt.", "r²SCAN+rVV10": 3.62, "rev-vdW-DF2": 3.14, "RPBE": 0.45}, {"member": "Cu(111) with an adatom", "note": "[Cu with 2 Cl and 2 PMe₃] → [flat surface] + CuCl₂(PMe₃)₂. By a learned potential, the surface with 2 Cl and 2 PMe₃ on its Cu atom is metastable by about 1.3 eV. Its own record lists a doubt.", "r²SCAN+rVV10": 2.94, "rev-vdW-DF2": 2.46, "RPBE": 0.6}, {"member": "Fe(110) with an adatom", "note": "One of its states wasn't found as a sound minimum, though it may have one."}, {"member": "Ir(111) with an adatom", "note": "[Ir with 2 Cl and 2 PMe₃] → [flat surface] + IrCl₂(PMe₃)₂. By a learned potential, the surface with 2 Cl and 2 PMe₃ on its Ir atom is metastable by about 0.6 eV.", "r²SCAN+rVV10": 4.51, "rev-vdW-DF2": 4.07, "RPBE": 1.42}, {"member": "Ni(111) with an adatom", "note": "One of its states wasn't found as a sound minimum, though it may have one."}, {"member": "Rh(111) with an adatom", "note": "[Rh with 2 Cl and 2 PMe₃] → [flat surface] + RhCl₂(PMe₃)₂. By a learned potential, the surface with 2 Cl and 2 PMe₃ on its Rh atom is metastable by about 0.4 eV. Its own record lists a doubt.", "r²SCAN+rVV10": 4.18, "rev-vdW-DF2": 3.82, "RPBE": 1.23}, {"member": "Ru(0001) with an adatom", "note": "[Ru with 2 Cl and 2 PMe₃] → [flat surface] + RuCl₂(PMe₃)₂. By a learned potential, the surface with 2 Cl and 2 PMe₃ on its Ru atom is metastable by about 0.7 eV. Its own record lists a doubt.", "r²SCAN+rVV10": 3.99, "rev-vdW-DF2": 3.65, "RPBE": 1.01}], "agreement": {"margin": 0.03, "all methods but RPBE": {"on_each_member's_sign": {"agree": 5, "disagree": 0}, "on_each_pair's_order": {"agree": 10, "disagree": 0}}, "all methods": {"on_each_member's_sign": {"agree": 5, "disagree": 0}, "on_each_pair's_order": {"agree": 9, "disagree": 1}}, "rev-vdW-DF2 against r²SCAN+rVV10": {"on_each_member's_sign": {"agree": 5, "disagree": 0}, "on_each_pair's_order": {"agree": 10, "disagree": 0}, "mean_difference": -0.42, "mean_absolute_difference_as_percent_of_the_mean_size": 10.9, "mean_absolute_difference_in_changes_between_members_as_percent_of_their_mean_size": 10.8}, "RPBE against r²SCAN+rVV10": {"on_each_member's_sign": {"agree": 5, "disagree": 0}, "on_each_pair's_order": {"agree": 9, "disagree": 1}, "mean_difference": -2.91, "mean_absolute_difference_as_percent_of_the_mean_size": 75.5, "mean_absolute_difference_in_changes_between_members_as_percent_of_their_mean_size": 48.6}}}, {"quantity": "the energy of the whole removal from this site, in eV", "methods_and_checks": ["A model of a step in thermal atomic layer etching. Materials and reagents are varied systematically, so this pair needn't be a known or workable etch. Each value is the energy of its equation's right side less the left, so a large positive one is a very unfavourable step. What isn't in square brackets is a gas. Each gas is the one written molecule, though some would condense or form dimers, as those of Al and Ga do strongly. Plane-wave PAW DFT, with no zero-point terms. Learned potentials proposed the structures, r²SCAN+rVV10 converged them, and any other method is a single point on those. RPBE has no dispersion term, so can put a state that dispersion binds, as it does a large adsorbed molecule, far too high. This sort of step hasn't been checked against measurements on surfaces."], "members": [{"member": "Co(0001) with an adatom", "note": "[surface] + 2 HCl + 2 PMe₃ → [flat surface] + CoCl₂(PMe₃)₂ + H₂. In r²SCAN+rVV10 another spin of CoCl₂(PMe₃)₂ lies within 0.3 eV, which the other methods didn't calculate and may prefer. Its own record lists a doubt.", "r²SCAN+rVV10": -2.97, "rev-vdW-DF2": -2.44, "RPBE": -2.05}, {"member": "Cu(111) with an adatom", "note": "[surface] + 2 HCl + 2 PMe₃ → [flat surface] + CuCl₂(PMe₃)₂ + H₂. Its own record lists a doubt.", "r²SCAN+rVV10": -2.55, "rev-vdW-DF2": -2.14, "RPBE": -1.62}, {"member": "Fe(110) with an adatom", "note": "[surface] + 2 HCl + 2 PMe₃ → [flat surface] + FeCl₂(PMe₃)₂ + H₂. Its own record lists a doubt.", "r²SCAN+rVV10": -2.8, "rev-vdW-DF2": -2.43, "RPBE": -2.08}, {"member": "Ir(111) with an adatom", "note": "[surface] + 2 HCl + 2 PMe₃ → [flat surface] + IrCl₂(PMe₃)₂ + H₂.", "r²SCAN+rVV10": -3.46, "rev-vdW-DF2": -2.96, "RPBE": -2.51}, {"member": "Ni(111) with an adatom", "note": "[surface] + 2 HCl + 2 PMe₃ → [flat surface] + NiCl₂(PMe₃)₂ + H₂. In r²SCAN+rVV10 another spin of NiCl₂(PMe₃)₂ lies within 0.3 eV, which the other methods didn't calculate and may prefer.", "r²SCAN+rVV10": -3.6, "rev-vdW-DF2": -3.18, "RPBE": -2.49}, {"member": "Rh(111) with an adatom", "note": "[surface] + 2 HCl + 2 PMe₃ → [flat surface] + RhCl₂(PMe₃)₂ + H₂. Its own record lists a doubt.", "r²SCAN+rVV10": -3.35, "rev-vdW-DF2": -2.97, "RPBE": -2.38}, {"member": "Ru(0001) with an adatom", "note": "[surface] + 2 HCl + 2 PMe₃ → [flat surface] + RuCl₂(PMe₃)₂ + H₂. Its own record lists a doubt.", "r²SCAN+rVV10": -3.26, "rev-vdW-DF2": -2.83, "RPBE": -2.31}], "agreement": {"margin": 0.03, "rev-vdW-DF2 against r²SCAN+rVV10": {"on_each_member's_sign": {"agree": 7, "disagree": 0}, "on_each_pair's_order": {"agree": 19, "disagree": 0, "too_close_to_tell": 2}, "mean_difference": 0.434, "mean_absolute_difference_as_percent_of_the_mean_size": 13.8, "mean_absolute_difference_in_changes_between_members_as_percent_of_their_mean_size": 15.3}, "RPBE against r²SCAN+rVV10": {"on_each_member's_sign": {"agree": 7, "disagree": 0}, "on_each_pair's_order": {"agree": 19, "disagree": 0, "too_close_to_tell": 2}, "mean_difference": 0.936, "mean_absolute_difference_as_percent_of_the_mean_size": 29.8, "mean_absolute_difference_in_changes_between_members_as_percent_of_their_mean_size": 26.6}}}, {"quantity": "the energy of the whole removal from the bulk crystal, in eV", "methods_and_checks": ["A model of a step in thermal atomic layer etching. Materials and reagents are varied systematically, so this pair needn't be a known or workable etch. Each value is the energy of its equation's right side less the left, so a large positive one is a very unfavourable step. What isn't in square brackets is a gas. Each gas is the one written molecule, though some would condense or form dimers, as those of Al and Ga do strongly. Plane-wave PAW DFT, with no zero-point terms. Learned potentials proposed the structures, r²SCAN+rVV10 converged them, and any other method is a single point on those. RPBE has no dispersion term, so can put a state that dispersion binds, as it does a large adsorbed molecule, far too high. This sort of step hasn't been checked against measurements on surfaces."], "members": [{"member": "Co(0001) with an adatom", "note": "[Co's share of the crystal] + 2 HCl + 2 PMe₃ → CoCl₂(PMe₃)₂ + H₂. In r²SCAN+rVV10 another spin of CoCl₂(PMe₃)₂ lies within 0.3 eV, which the other methods didn't calculate and may prefer. It doesn't depend on the face. Its own record lists a doubt.", "r²SCAN+rVV10": -2.12, "rev-vdW-DF2": -1.36, "RPBE": -1.21}, {"member": "Cu(111) with an adatom", "note": "[Cu's share of the crystal] + 2 HCl + 2 PMe₃ → CuCl₂(PMe₃)₂ + H₂. It doesn't depend on the face. Its own record lists a doubt.", "r²SCAN+rVV10": -1.58, "rev-vdW-DF2": -1.31, "RPBE": -0.9}, {"member": "Fe(110) with an adatom", "note": "[Fe's share of the crystal] + 2 HCl + 2 PMe₃ → FeCl₂(PMe₃)₂ + H₂. It doesn't depend on the face. Its own record lists a doubt.", "r²SCAN+rVV10": -2.21, "rev-vdW-DF2": -1.59, "RPBE": -1.4}, {"member": "Ir(111) with an adatom", "note": "[Ir's share of the crystal] + 2 HCl + 2 PMe₃ → IrCl₂(PMe₃)₂ + H₂. It doesn't depend on the face.", "r²SCAN+rVV10": -1.33, "rev-vdW-DF2": -0.97, "RPBE": -0.72}, {"member": "Ni(111) with an adatom", "note": "[Ni's share of the crystal] + 2 HCl + 2 PMe₃ → NiCl₂(PMe₃)₂ + H₂. In r²SCAN+rVV10 another spin of NiCl₂(PMe₃)₂ lies within 0.3 eV, which the other methods didn't calculate and may prefer. It doesn't depend on the face.", "r²SCAN+rVV10": -2.29, "rev-vdW-DF2": -2.04, "RPBE": -1.49}, {"member": "Rh(111) with an adatom", "note": "[Rh's share of the crystal] + 2 HCl + 2 PMe₃ → RhCl₂(PMe₃)₂ + H₂. It doesn't depend on the face. Its own record lists a doubt.", "r²SCAN+rVV10": -1.77, "rev-vdW-DF2": -1.35, "RPBE": -1.08}, {"member": "Ru(0001) with an adatom", "note": "[Ru's share of the crystal] + 2 HCl + 2 PMe₃ → RuCl₂(PMe₃)₂ + H₂. It doesn't depend on the face. Its own record lists a doubt.", "r²SCAN+rVV10": -1.53, "rev-vdW-DF2": -1.1, "RPBE": -0.72}], "agreement": {"margin": 0.03, "rev-vdW-DF2 against r²SCAN+rVV10": {"on_each_member's_sign": {"agree": 7, "disagree": 0}, "on_each_pair's_order": {"agree": 20, "disagree": 0, "too_close_to_tell": 1}, "mean_difference": 0.444, "mean_absolute_difference_as_percent_of_the_mean_size": 24.2, "mean_absolute_difference_in_changes_between_members_as_percent_of_their_mean_size": 48.1}, "RPBE against r²SCAN+rVV10": {"on_each_member's_sign": {"agree": 7, "disagree": 0}, "on_each_pair's_order": {"agree": 20, "disagree": 0, "too_close_to_tell": 1}, "mean_difference": 0.759, "mean_absolute_difference_as_percent_of_the_mean_size": 41.4, "mean_absolute_difference_in_changes_between_members_as_percent_of_their_mean_size": 26.8}}}]}